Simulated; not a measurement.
{"material": "amorphous Si₄₂Sr₃₄Al₂₄ oxide", "family": "silicate, aluminate and oxynitride glasses", "design": {"Al": 24, "Mg": 0, "Sr": 34, "La": 0, "Y": 0, "Sc": 0, "Ta": 0, "Ti": 0, "nitrogen": 0}, "nominal_atomic_percent": {"Si": 16.54, "Sr": 13.39, "Al": 9.45, "O": 60.63}, "method": "One small cell of this glass, which a learned potential quenched from the melt. r²SCAN in the DFT code relaxed the atoms without spin, in a cell whose volume the potential had set, and HSE06 was run on the result. A gap lies between a cell's highest filled and lowest empty levels at Γ, so tail and defect states count. The formation energy is from the elements' crystals and O₂ and N₂ molecules, with no correction. The quench is many orders of magnitude faster than any real melt's, and the glass has no hydrogen or pores, so a deposited film may be denser or lighter. This composition may crystallise or unmix when it is really melted.", "check_against_measurements": "None of these values has been checked against measurements.", "atoms_in_the_cell": {"Al": 8, "O": 49, "Si": 13, "Sr": 11}, "shows_crystalline_order": false, "formation_energy_ev_per_atom": -3.128, "r2scan_gap_ev": 4.098, "hse06_gap_ev": 5.103, "relaxation": {"converged": true, "steps": 7, "energy_change_ev": -0.11, "largest_force_left_ev_per_angstrom": 0.049}, "structure_from_the_learned_potential": {"cubic_cell_side_angstrom": 10.589, "positions_angstrom": {"Al": [[7.434, 10.093, 2.552], [0.443, 6.562, 9.469], [7.516, 1.454, 0.26], [9.551, 5.748, 1.502], [0.752, 9.82, 9.063], [4.883, 6.076, 6.265], [7.352, 4.777, 4.962], [0.154, 9.86, 3.15]], "O": [[6.624, 8.559, 2.956], [10.207, 10.371, 4.8], [5.643, 0.395, 2.673], [8.11, 6.919, 8.423], [4.272, 1.0, 7.643], [1.749, 4.106, 7.125], [10.46, 2.829, 8.527], [0.338, 8.256, 9.733], [7.877, 1.656, 9.117], [5.772, 4.637, 5.781], [1.557, 0.044, 2.308], [4.384, 7.021, 4.807], [2.328, 2.724, 9.295], [9.918, 5.536, 10.372], [3.73, 4.644, 3.705], [5.463, 6.319, 2.466], [9.212, 9.688, 2.33], [3.639, 0.906, 0.812], [0.359, 6.639, 2.01], [1.758, 1.609, 6.862], [1.272, 0.266, 10.366], [6.085, 5.187, 8.976], [3.73, 4.311, 1.007], [3.176, 9.043, 0.731], [7.223, 3.489, 3.661], [5.869, 2.08, 0.531], [2.078, 5.725, 9.444], [2.114, 9.819, 7.901], [7.262, 10.382, 0.705], [1.197, 8.525, 3.684], [8.628, 1.228, 6.5], [3.339, 6.153, 7.118], [1.709, 3.355, 2.57], [7.414, 6.427, 4.276], [9.779, 10.382, 8.504], [1.278, 6.161, 4.568], [4.27, 2.45, 2.8], [7.593, 0.275, 4.274], [7.289, 9.959, 7.879], [3.235, 10.285, 5.561], [2.948, 6.912, 2.634], [8.51, 2.263, 1.453], [9.519, 4.321, 2.529], [0.65, 6.471, 7.628], [5.892, 7.181, 7.156], [9.421, 2.143, 4.009], [8.774, 4.529, 5.882], [8.031, 6.644, 1.661], [5.926, 7.753, 9.774]], "Si": [[2.352, 10.413, 0.892], [6.498, 6.727, 8.642], [1.378, 2.73, 8.02], [6.953, 6.996, 2.826], [8.979, 0.82, 4.931], [8.415, 0.527, 8.011], [8.585, 3.045, 2.881], [1.346, 6.974, 3.207], [2.016, 5.562, 7.804], [4.913, 1.441, 1.691], [4.165, 6.158, 3.464], [2.902, 0.41, 6.987], [3.248, 3.71, 2.402]], "Sr": [[8.587, 4.33, 8.244], [0.47, 3.957, 4.805], [3.946, 6.683, 0.256], [5.539, 1.987, 4.974], [3.886, 9.335, 3.395], [1.859, 8.132, 6.059], [7.925, 8.177, 6.255], [0.622, 2.726, 0.477], [4.559, 3.296, 9.447], [5.233, 10.037, 9.349], [8.516, 8.494, 10.419]]}}, "structure_relaxed_by_dft": {"cubic_cell_side_angstrom": 10.589, "positions_angstrom": {"Al": [[7.46, 10.107, 2.539], [0.459, 6.528, 9.448], [7.505, 1.438, 0.256], [9.568, 5.739, 1.502], [0.791, 9.81, 9.053], [4.891, 6.082, 6.271], [7.361, 4.79, 4.976], [0.157, 9.887, 3.174]], "O": [[6.655, 8.565, 2.915], [10.187, 10.37, 4.829], [5.617, 0.378, 2.633], [8.057, 6.872, 8.512], [4.28, 1.014, 7.597], [1.846, 4.071, 7.118], [10.464, 2.893, 8.465], [0.353, 8.228, 9.678], [7.916, 1.628, 9.125], [5.785, 4.636, 5.799], [1.542, 0.108, 2.351], [4.383, 7.021, 4.811], [2.313, 2.652, 9.293], [9.943, 5.507, 10.374], [3.736, 4.645, 3.73], [5.453, 6.332, 2.469], [9.233, 9.693, 2.335], [3.585, 0.93, 0.811], [0.362, 6.658, 1.996], [1.731, 1.565, 6.872], [1.244, 0.235, 10.394], [5.95, 5.219, 8.972], [3.672, 4.343, 1.022], [3.122, 9.041, 0.839], [7.233, 3.501, 3.683], [5.84, 2.04, 0.486], [2.098, 5.703, 9.411], [2.177, 9.799, 7.912], [7.283, 10.367, 0.685], [1.209, 8.535, 3.677], [8.633, 1.259, 6.488], [3.324, 6.19, 7.096], [1.713, 3.344, 2.616], [7.409, 6.434, 4.276], [9.858, 10.408, 8.434], [1.241, 6.166, 4.567], [4.287, 2.458, 2.775], [7.591, 0.334, 4.242], [7.372, 9.943, 7.861], [3.221, 10.281, 5.539], [2.938, 6.9, 2.655], [8.455, 2.227, 1.495], [9.516, 4.314, 2.528], [0.629, 6.402, 7.604], [5.896, 7.199, 7.165], [9.44, 2.157, 4.011], [8.782, 4.606, 5.906], [8.034, 6.621, 1.662], [5.871, 7.784, 9.782]], "Si": [[2.315, 10.424, 0.942], [6.437, 6.732, 8.68], [1.387, 2.711, 8.005], [6.954, 6.993, 2.823], [8.976, 0.842, 4.928], [8.475, 0.529, 7.991], [8.58, 3.045, 2.89], [1.332, 6.983, 3.21], [2.022, 5.545, 7.775], [4.882, 1.43, 1.662], [4.162, 6.158, 3.469], [2.914, 0.403, 6.97], [3.242, 3.719, 2.431]], "Sr": [[8.577, 4.341, 8.249], [0.45, 3.972, 4.847], [3.89, 6.726, 0.267], [5.552, 1.979, 4.919], [3.883, 9.325, 3.387], [1.86, 8.125, 6.055], [8.008, 8.05, 6.332], [0.658, 2.761, 0.452], [4.499, 3.341, 9.465], [5.314, 10.071, 9.261], [8.542, 8.475, 10.463]]}}, "run_times": ["a learned potential's quench at 7 K/ps in LAMMPS, 4 melts to a run, 4 runs (399 to 401 atoms): 3,150 to 3,203 s each on 4 vCPUs (AMD EPYC).", "a learned potential's quench of 6 small cells in LAMMPS (81 atoms): 183 s on 4 vCPUs (AMD EPYC).", "r²SCAN relaxation, 6 runs (79 to 84 atoms): 23 to 54 s each on 16 vCPUs (AMD EPYC).", "r²SCAN single point, 6 runs (79 to 84 atoms): 7 to 20 s each on 16 vCPUs (AMD EPYC, Intel Xeon).", "HSE06 single point, 6 runs (79 to 84 atoms): 14 to 28 s each on 16 vCPUs (AMD EPYC, Intel Xeon)."]}